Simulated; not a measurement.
{"formula": "Ca2PdF6", "space_group": "Cmce", "property": "Bader charges", "method": {"name": "r²SCAN, with Bader's analysis of the density", "program": "our DFT code", "known_error": "In our tests on over 100 crystals, our DFT code's and VASP's mean charges of an element differed by 0.01 e in the median, and by about 0.3 e at most, in perchlorates, where our DFT code's match a calculation with all the electrons."}, "notes": ["Sites are numbered by element in the order of the structure's list, and are given only where an element's atoms differ by 0.05 e or more.", "A Bader charge is not an oxidation state: in a salt it's usually smaller, and in an alloy it also counts how the atoms share the space.", "Our own script averages the atoms' charges, and gives any maximum of the density on a bond between two like atoms of a non-metal or metalloid to those atoms.", "The remaining notes are on the crystal's structure and ground state.", "In our tests on compounds of Rh, Ir, Pd, Pt or Au with oxygen or a halogen, the gap in r²SCAN was typically 30 to 50% narrower than HSE06's, which may itself be too wide."], "values": {"mean_charges_e": {"Ca": 1.7, "Pd": 1.17, "F": -0.76}, "charges_of_unlike_sites_e": {"F1": -0.84, "F2": -0.72}, "mean_basin_volumes_Å3": {"Ca": 11.4, "Pd": 16.5, "F": 13.6}}, "structure": {"cell": {"a": 16.101, "b": 5.49, "c": 5.481}, "sites": [["Ca", "8d", 0.3332, 0, 0], ["Pd", "4a", 0, 0, 0], ["F", "8e", 0.25, 0.2357, 0.25], ["F", "16g", 0.0902, 0.1743, 0.8245]], "relaxed_in": "r²SCAN", "starting_structure": "a guess, made by putting other elements into another crystal's structure, and relaxing or resizing it with learned potentials"}, "ground_state": {"method": "r²SCAN", "program": "our DFT code", "energy_above_hull_meV_per_atom": 10, "magnetic_order": "none"}, "run_times": {"this_property": ["Our DFT code, r²SCAN single point with Bader charges (18 atoms, 200 k-points): 21 s on 4 vCPUs (AMD EPYC)."]}}